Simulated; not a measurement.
{"formula": "ScRu4Ge3", "space_group": "I4/mmm", "property": "plasma frequency and Fermi velocity", "method": {"name": "r²SCAN", "program": "The DFT code and BoltzTraP2 26.3.1", "known_error": "In our tests on 28 metals, its plasma frequencies missed the measured ones by 13% in the median and were mostly too high, most of all in the magnets Fe and FeSn, at 1.7 and 2.6 times the measured."}, "notes": ["BoltzTraP2 interpolated the bands from 3053 irreducible k-points. The sums over the Fermi surface are at 300 K, without spin–orbit coupling. The plasma frequency is Drude's, unscreened. All electrons are taken to have one mean free path λ, which isn't calculated. Correlations that make electrons heavier are left out."], "structure": {"cell": {"a": 4.291, "c": 12.203}, "sites": [["Sc", "2a", 0, 0, 0], ["Ru", "8g", 0, 0.5, 0.1326], ["Ge", "2b", 0, 0, 0.5], ["Ge", "4e", 0, 0, 0.2472]], "relaxed_in": "r²SCAN", "starting_structure": "a guess, made by putting other elements into another crystal's structure, and relaxing or resizing it with learned potentials"}, "values": {"plasma_frequency_eV": 4.49, "rms_fermi_velocity_1e5_m_per_s": 7.2, "resistivity_times_mean_free_path_1e-16_ohm_m2": 18.1, "lowest_plasma_frequency_eV": 4.01, "highest_plasma_frequency_eV": 4.72, "resistivity_times_mean_free_path_along_best_axis_1e-16_ohm_m2": 16.4, "resistivity_times_mean_free_path_along_worst_axis_1e-16_ohm_m2": 22.8}, "ground_state": {"method": "r²SCAN", "program": "dft", "energy_above_hull_meV_per_atom": 0, "magnetic_order": "none"}, "notes_on_the_results": {"notes": ["The plasma frequency is 4.72 eV in the ab plane and 4.01 along c, with a root mean square of 4.49. On their own k-mesh, these sums have 0.21 states per eV and atom at the Fermi level.", "The resistivity times λ is 16.4 × 10⁻¹⁶ Ω m² in the ab plane and 22.8 along c, with a harmonic mean of 18.1."]}, "run_times": {"this_property": ["r²SCAN single point with band energies, 2 runs (8 atoms, 400 k-points): 11 s (bands at 87 k-points) and 17 s (bands at 180 k-points) on 4 vCPUs (AMD EPYC).", "r²SCAN single point with band energies, 8 runs (8 atoms, 400 k-points): from 8 s (bands at 444 k-points) to 21 s (bands at 1,526 k-points) on 16 vCPUs (AMD EPYC), summing to 1.8 min.", "BoltzTraP2, band interpolation and Boltzmann transport, 5 runs (8 atoms, 5 bands): from 7 s (180 irreducible k-points) to 81 s (3,053 irreducible k-points) on 4 vCPUs (AMD EPYC), summing to 2.0 min.", "Together these used 38 vCPU-minutes."]}}